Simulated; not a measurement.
{"series": "The 180° wall on (10-10), the zigzag inversion boundary IDB*, in AlN alloyed with Y, in arrangement 3", "what_changes": "the share of its Al that is replaced", "about": "These values are gathered from the members' own records, and the series may have further members that aren't given here. A pair of members is compared in the methods that have both. The methods disagree on it if two put it in opposite orders, each by more than any stated margin, and it's otherwise too close to tell if one is within that margin. Signs are counted likewise. A percentage is null where the mean size is within the margin. Agreement between methods doesn't show that they're right.", "quantities": [{"quantity": "the wall's energy, in mJ/m²", "methods_and_checks": ["Plane-wave PAW DFT at 0 K in the DFT code. The structures are r²SCAN+rVV10's, and the other methods are single points on those, scaled to their own lattices. No directly measured wall energy was found to check these against."], "members": [{"member": "8.3%", "r²SCAN+rVV10": 234.0, "r²SCAN": 222.0, "PBEsol": 225.0, "LDA": 238.0, "HSE06": 223.0}, {"member": "16.7%", "r²SCAN+rVV10": 224.0, "r²SCAN": 214.0, "PBEsol": 210.0, "LDA": 222.0, "HSE06": 212.0}, {"member": "25.0%", "r²SCAN+rVV10": 221.0, "r²SCAN": 212.0, "PBEsol": 203.0, "LDA": 215.0, "HSE06": 208.0}, {"member": "33.3%", "r²SCAN+rVV10": 201.0, "r²SCAN": 192.0, "PBEsol": 183.0, "LDA": 196.0, "HSE06": 187.0}, {"member": "41.7%", "r²SCAN+rVV10": 167.0, "r²SCAN": 158.0, "PBEsol": 156.0, "LDA": 167.0, "HSE06": 153.0}], "agreement": {"margin": 10.0, "all methods": {"on_each_member's_sign": {"agree": 5, "disagree": 0}, "on_each_pair's_order": {"agree": 7, "disagree": 0, "too_close_to_tell": 3}}, "r²SCAN against r²SCAN+rVV10": {"on_each_member's_sign": {"agree": 5, "disagree": 0}, "on_each_pair's_order": {"agree": 7, "disagree": 0, "too_close_to_tell": 3}, "mean_difference": -9.8, "mean_absolute_difference_as_percent_of_the_mean_size": 4.7, "mean_absolute_difference_in_changes_between_members_as_percent_of_their_mean_size": 4.5}, "PBEsol against r²SCAN+rVV10": {"on_each_member's_sign": {"agree": 5, "disagree": 0}, "on_each_pair's_order": {"agree": 8, "disagree": 0, "too_close_to_tell": 2}, "mean_difference": -14.0, "mean_absolute_difference_as_percent_of_the_mean_size": 6.7, "mean_absolute_difference_in_changes_between_members_as_percent_of_their_mean_size": 15.9}, "LDA against r²SCAN+rVV10": {"on_each_member's_sign": {"agree": 5, "disagree": 0}, "on_each_pair's_order": {"agree": 8, "disagree": 0, "too_close_to_tell": 2}, "mean_difference": -1.8, "mean_absolute_difference_as_percent_of_the_mean_size": 1.6, "mean_absolute_difference_in_changes_between_members_as_percent_of_their_mean_size": 15.9}, "HSE06 against r²SCAN+rVV10": {"on_each_member's_sign": {"agree": 5, "disagree": 0}, "on_each_pair's_order": {"agree": 8, "disagree": 0, "too_close_to_tell": 2}, "mean_difference": -12.8, "mean_absolute_difference_as_percent_of_the_mean_size": 6.1, "mean_absolute_difference_in_changes_between_members_as_percent_of_their_mean_size": 5.1}}}, {"quantity": "the mean barrier to one step of the wall, in mJ/m²", "methods_and_checks": ["Plane-wave PAW DFT at 0 K in the DFT code. The structures are r²SCAN+rVV10's, and the other methods are single points on those, scaled to their own lattices. These barriers are for a periodic cell, and none has been checked against a measurement. In AlN eight defects' effects on one changed by 100% of their mean size, on average, in a cell of twice the area. The wall was held flat, so that all the rows of atoms in one plane reverse together. A wall that moves row by row meets lower barriers."], "members": [{"member": "8.3%", "r²SCAN+rVV10": 538.0, "r²SCAN": 536.0, "PBEsol": 490.0, "LDA": 515.0, "HSE06": 529.0}, {"member": "16.7%", "r²SCAN+rVV10": 516.0, "r²SCAN": 515.0, "PBEsol": 465.0, "LDA": 489.0, "HSE06": 508.0}, {"member": "25.0%", "r²SCAN+rVV10": 341.0, "r²SCAN": 339.0, "PBEsol": 310.0, "LDA": 326.0, "HSE06": 336.0}, {"member": "33.3%", "r²SCAN+rVV10": 293.0, "r²SCAN": 292.0, "PBEsol": 264.0, "LDA": 278.0, "HSE06": 287.0}, {"member": "41.7%", "r²SCAN+rVV10": 306.0, "r²SCAN": 306.0, "PBEsol": 273.0, "LDA": 288.0, "HSE06": 302.0}], "agreement": {"margin": 10.0, "all methods": {"on_each_member's_sign": {"agree": 5, "disagree": 0}, "on_each_pair's_order": {"agree": 9, "disagree": 0, "too_close_to_tell": 1}}, "r²SCAN against r²SCAN+rVV10": {"on_each_member's_sign": {"agree": 5, "disagree": 0}, "on_each_pair's_order": {"agree": 10, "disagree": 0}, "mean_difference": -1.2, "mean_absolute_difference_as_percent_of_the_mean_size": 0.3, "mean_absolute_difference_in_changes_between_members_as_percent_of_their_mean_size": 0.7}, "PBEsol against r²SCAN+rVV10": {"on_each_member's_sign": {"agree": 5, "disagree": 0}, "on_each_pair's_order": {"agree": 9, "disagree": 0, "too_close_to_tell": 1}, "mean_difference": -38.4, "mean_absolute_difference_as_percent_of_the_mean_size": 9.6, "mean_absolute_difference_in_changes_between_members_as_percent_of_their_mean_size": 8.7}, "LDA against r²SCAN+rVV10": {"on_each_member's_sign": {"agree": 5, "disagree": 0}, "on_each_pair's_order": {"agree": 9, "disagree": 0, "too_close_to_tell": 1}, "mean_difference": -19.6, "mean_absolute_difference_as_percent_of_the_mean_size": 4.9, "mean_absolute_difference_in_changes_between_members_as_percent_of_their_mean_size": 4.6}, "HSE06 against r²SCAN+rVV10": {"on_each_member's_sign": {"agree": 5, "disagree": 0}, "on_each_pair's_order": {"agree": 10, "disagree": 0}, "mean_difference": -6.4, "mean_absolute_difference_as_percent_of_the_mean_size": 1.6, "mean_absolute_difference_in_changes_between_members_as_percent_of_their_mean_size": 1.9}}}]}